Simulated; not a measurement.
{"formula": "Ca4V2O9", "space_group": "P-3c1", "property": "effective masses", "method": {"name": "r²SCAN without spin–orbit coupling or phonons, as the bare bands' conductivity masses, averaged over each edge's carriers at 300 K", "program": "The DFT code and BoltzTraP2 26.3.1"}, "notes": ["A carrier's mass is the harmonic mean over directions.", "The distance to the next band is the least at one k-point, among the states within 0.1 eV of the edge.", "A density-of-states mass gives the effective density of states at 300 K, and can lie under the conductivity mass where a band isn't parabolic.", "Values are capped at 50 mₑ. A heavier mass is only rough, and the interpolation's noise can make it far too light.", "The remaining notes are on the crystal's structure and ground state.", "In our tests on thirteen oxides of pentavalent V, the gap in r²SCAN was from 13% narrower than the measured one to 30% wider, and more often wider."], "caution": "Some of these results are doubtful; see the notes after them.", "values": {"electron_mass_mₑ": 13, "electron_masses_by_direction_mₑ": {"in the ab plane": 40, "along c": 5.4}, "electron_density_of_states_mass_mₑ": 24, "effective_density_of_conduction_states_at_300_K_per_cm3": 2.9e+21, "conduction_bottom_at": "M", "distance_to_the_next_conduction_band_eV": 0.0, "hole_mass_mₑ": 28, "hole_masses_by_direction_mₑ": {"in the ab plane": 19, "along c": "over 50"}, "hole_density_of_states_mass_mₑ": 17, "effective_density_of_valence_states_at_300_K_per_cm3": 1.7e+21, "valence_top_at": "Γ", "distance_to_the_next_valence_band_eV": 0.0}, "structure": {"cell": {"a": 5.496, "c": 14.283}, "sites": [["Ca", "4d", "1/3", "2/3", 0.0305], ["Ca", "4d", "1/3", "2/3", 0.3034], ["V", "4c", 0, 0, 0.1477], ["O", "6f", 0.2563, 0, 0.25], ["O", "12g", 0.0434, 0.3079, 0.9093]], "relaxed_in": "r²SCAN", "starting_structure": "a guess, made by putting other elements into a known structure and scaling its cell"}, "ground_state": {"method": "r²SCAN", "program": "dft", "energy_above_hull_meV_per_atom": 125, "magnetic_order": "none"}, "notes_on_the_results": {"notes": ["Holes, whose edge lies at Γ: 19.2 mₑ in the ab plane and 250 along c, with a harmonic mean of 27.7. Their density-of-states mass, with all bands and valleys, is 16.6 mₑ. At the edge's own wavevector, the next band lies 0.02 eV lower. Among the states within 0.1 eV of the edge, that vertical distance falls to zero."], "on_the_method": {"known_error": "We have no test on bands as narrow as its electrons' and holes', whose masses depend strongly on the functional, and whose real carriers often hop as small polarons."}}, "run_times": {"this_property": ["r²SCAN single point with band energies, 5 runs (30 atoms, 36 k-points): from 7 s (bands at 19 k-points) to 48 s (bands at 320 k-points) on 16 vCPUs (AMD EPYC), summing to 2.3 min.", "r²SCAN single point with band energies, 2 runs (30 atoms, 36 k-points): 11 s (bands at 1 k-point) and 14 s (bands at 4 k-points) on 4 vCPUs (AMD EPYC).", "BoltzTraP2, band interpolation and Boltzmann transport (30 atoms, 16 bands, 191 irreducible k-points): 11 s on 4 vCPUs (Intel Xeon).", "Together these used 39 vCPU-minutes."]}}